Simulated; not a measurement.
{"property": "how strain changes a point defect's energies", "host": "α-quartz", "formula": "SiO2", "defect": "Al on a site of Si paired with an interstitial Cu", "symbol": "Al_Si–Cu_i", "method": "Plane-wave PAW DFT in our DFT code, in a supercell of 144 sites with one k-point away from Γ, Gaussian smearing of 0.01 eV and no symmetry, at 0 K and without vibrations, dispersion or spin–orbit coupling. Each charge starts from its own lowest site, structure and spin, which a search of many sites, rebonded shapes and random moves had found in r²SCAN and HSE06, without strain and with an older build. HSE06 relaxed the atoms to 0.005 eV/Å without strain, and to 0.01 at each strain of the series. DD-r²SCAN and r²SCAN each moved the atoms again, without strain. Each method has its own lattice and elastic constants, and its cutoff's middle is 510 eV in HSE06, 570 eV in DD-r²SCAN and 570 eV in r²SCAN. DD-r²SCAN is a dielectric-dependent global hybrid on r²SCAN, whose 41.7% of exact exchange is the inverse of r²SCAN's optical permittivity. G₀W₀ gives only the slope of the host's gap, on r²SCAN's orbitals and lattice and among 4×4×2 k-points, and warned that its gap or screening isn't converged. Each relaxed cell was searched for lower electronic states, with an open shell's net spin held. A strained one starts from the unstrained structure and magnetic order, so another form may come lower under strain. Dipoles come from the stress less the perfect supercell's, averaged over the defect's own symmetry. Charged formation energies have Kumagai and Oba's correction, with r²SCAN's static permittivity and its slope in the strain. Their dipoles take the band edge's own slope, in place of the program's estimated offset.", "known_error": "Against measurements, and as a share of their mean size, HSE06 missed the volumes of 12 dopants in Si, Ge, GaAs and diamond by 20% on average, the pressure shifts of 16 levels in Si, Ge, GaAs and InP by 19%, and the traceless dipoles of 6 defects in Si and diamond by 26%, with every clear sign right. Most of those levels' shifts are largely the band's own. No other host was checked, and so no oxide or nitride.", "definitions": "Strain and stress are positive in tension. The conventional cell's a lies along x and its b in the plane of x and y, and tensors are listed as xx, yy, zz, yz, xz and xy. The elastic dipole is minus the formation energy's slope in the strain, with the atoms' chemical potentials fixed. The relaxation volume is that energy's slope in the pressure, where 1 Å³ is 6.24 meV/GPa. It's the crystal's change of volume at a fixed number of sites. An atom's listed neighbours are only its nearest, and may leave out bonds that are over about a tenth longer. A charged defect's values depend on where its electrons go, and have the Fermi level tied to the valence band's top unless they name the conduction band. Where a strain splits either edge, dipoles and slopes take its mean, while the series takes the highest valence state and the lowest conduction one. Under biaxial strain the crystal is a film on the named plane with a free face, and under uniaxial stress a bar along the named direction with free sides, both by linear elasticity. Slopes are for the printed orientation under each equivalent plane or direction. The series takes at each sign the one that lowers the energy most, as if the defect could turn. Each charge is oriented and turned by itself, so the difference of two charges' printed slopes needn't be a level's. The values hold only for the printed form and its copies under the host's symmetry. Any form on an unlike site or along an unlike bond wasn't strained, though it can lie close in energy and have slopes of the other sign.", "notes": ["In this host relaxation volumes, and the slopes that follow from them, can depend on the supercell's size. In r²SCAN a larger supercell changed 5 of 14 tested states' relaxation volumes in this host by 12 to 26%.", "A charged state's volume from the pressure series' energies is rough in this host. A level that involves a strongly relaxed state can depend on the cell. ", "By the search it can also take the charge -2, at which it wasn't strained.", "All the methods share a supercell and k-point that needn't have the host's symmetry. Where an unpaired electron has nearly equal orbitals to choose from, that can pick one or turn the dipole."], "host_crystal": {"space_group": "P3_221", "a_b_c_Å": {"HSE06": [4.982, 4.982, 5.467], "DD-r²SCAN": [4.904, 4.904, 5.392], "r²SCAN": [4.919, 4.919, 5.416]}, "volume_per_atom_Å3": {"HSE06": 13.06, "DD-r²SCAN": 12.48, "r²SCAN": 12.61}, "bulk_modulus_GPa": {"HSE06": 32, "DD-r²SCAN": 36, "r²SCAN": 38}, "elastic_constants_in_HSE06_GPa": {"C11": 87, "C12": -3, "C13": 7, "C14": 20, "C24": -20, "C33": 94, "C44": 55, "C56": 20, "C66": 45}, "band_gap_eV": {"HSE06": 7.7, "DD-r²SCAN": 10.63, "r²SCAN": 6.61}, "gap_under_pressure_meV_per_GPa": {"HSE06": 105.0, "DD-r²SCAN": 129.0, "r²SCAN": 93.1, "G₀W₀": 77.2}, "dipole_to_add_per_unit_charge_for_the_conduction_band_in_HSE06_eV": [3.5, 3.5, 3.0, 0.0, 0.0, 0.0]}, "states": [{"charge": 1, "net_spin_μB": 1, "structure_in_HSE06": {"point_group_within_0.04_Å": "1", "in_words": "One Al has 4 O at 1.68 to 1.82 Å, and lies 0.27 Å from a site of Si, which in the perfect crystal has 4 neighbours at a mean 1.61 Å. One Cu lies between the sites, with 3 O at 1.85 to 1.98 Å. The host's other largest moves are O by 0.39 Å and O by 0.34 Å. The largest moments, in μB, are 0.76 on Cu.", "nearest_atoms_Å": ["Al 0.53 1.21 -0.39", "Cu -0.59 -1.17 0.33", "O -0.06 2.53 -1.24", "O 2.06 1.38 0.32", "O 0.43 -0.41 -1.19", "O -0.69 0.62 0.82", "O -0.70 -3.08 0.26", "O 0.45 -2.18 2.28"]}, "Bader_charges_and_volumes_in_HSE06": "Al +2.59 e and 3.5 Å³; Cu +1.31 e and 10.8 Å³; the perfect host's O -1.68 e and 18.2 Å³; the perfect host's Si +3.35 e and 2.7 Å³", "elastic_dipole_eV": {"HSE06": [2.1, 5.7, -0.3, 0.3, 2.0, -2.1], "DD-r²SCAN": [2.5, 6.4, 0.1, 0.5, 1.4, -2.4], "r²SCAN": [2.2, 6.2, 0.6, 0.5, 1.8, -2.1]}, "relaxation_volume_Å3": {"HSE06": 13.4, "DD-r²SCAN": 14.3, "r²SCAN": 13.4}, "relaxation_volume_with_the_Fermi_level_at_the_conduction_band_Å3": {"HSE06": 30.3, "DD-r²SCAN": 34.9, "r²SCAN": 28.3}, "slopes_of_the_formation_energy": {"meV_per_%_of_biaxial_strain": {"(0 0 1)": {"HSE06": -78, "DD-r²SCAN": -88, "r²SCAN": -82}}, "meV_per_%_of_strain_under_uniaxial_stress": {"[1 0 0]": {"HSE06": -17, "DD-r²SCAN": -13, "r²SCAN": -10}, "[1 1 0]": {"HSE06": -22, "DD-r²SCAN": -21, "r²SCAN": -20}, "[0 1 0]": {"HSE06": -73, "DD-r²SCAN": -79, "r²SCAN": -74}}}}, {"charge": 0, "net_spin_μB": 0, "structure_in_HSE06": {"point_group_within_0.1_Å": "1", "in_words": "One Cu lies between the sites, with 3 O at 1.99 to 2.07 Å and 1 Al at 2.69 Å. One Al has 4 O at 1.70 to 1.78 Å, and lies 0.28 Å from a site of Si, which in the perfect crystal has 4 neighbours at a mean 1.61 Å. The host's other largest moves are O by 0.30 Å.", "nearest_atoms_Å": ["Cu -0.82 -1.06 -0.10", "Al 0.77 1.10 0.16", "O 2.28 1.29 0.92", "O 0.17 2.50 -0.60", "O -0.46 0.45 1.27", "O 0.83 -0.27 -0.97", "O -2.38 -2.20 -0.58"]}, "Bader_charges_and_volumes_in_HSE06": "Cu +0.72 e and 14.3 Å³; Al +2.59 e and 3.4 Å³", "elastic_dipole_eV": {"HSE06": [6.0, 3.8, 2.7, -0.1, 0.6, -0.8], "DD-r²SCAN": [6.4, 4.4, 2.9, 0.2, 0.1, -0.7], "r²SCAN": [6.6, 3.7, 2.9, -0.1, 0.5, -0.6]}, "relaxation_volume_Å3": {"HSE06": 21.5, "DD-r²SCAN": 20.9, "r²SCAN": 19.1}, "slopes_of_the_formation_energy": {"meV_per_%_of_biaxial_strain": {"(0 0 1)": {"HSE06": -94, "DD-r²SCAN": -103, "r²SCAN": -96}}, "meV_per_%_of_strain_under_uniaxial_stress": {"[1 0 0]": {"HSE06": -57, "DD-r²SCAN": -55, "r²SCAN": -58}, "[1 1 0]": {"HSE06": -30, "DD-r²SCAN": -31, "r²SCAN": -23}, "[0 1 0]": {"HSE06": -48, "DD-r²SCAN": -46, "r²SCAN": -39}}}}], "levels": [{"transition": "(+1/0)", "above_the_valence_band_eV": {"HSE06": 2.64, "DD-r²SCAN": 4.79, "r²SCAN": 1.85}, "growth_of_its_distance_from_the_valence_band_meV_per_GPa": {"HSE06": 50, "DD-r²SCAN": 41, "r²SCAN": 35}, "growth_of_its_distance_from_the_conduction_band_meV_per_GPa": {"HSE06": 55, "DD-r²SCAN": 88, "r²SCAN": 58}}], "agreement_of_the_methods": "Each of the defect's volumes and slopes has 3 methods. Of the 13 that aren't close to zero, they agree on every sign, and their range is a median 12% of the largest size. They agree on the order of the charges' volumes. With r²SCAN in VASP at 600 eV, on the same lattice, elastic constants and k-points, the relaxation volume of the charge 0 is 18.5 Å³ against 19.1, which differs by 5% of the host's volume per atom. Its dipole's components change by up to 0.2 eV and its principal values by 0.2, of at most 6.8. That repeat's volume is rough in this host. ", "series_in_HSE06": {"hydrostatic_pressure": {"volume_change_%": [-1.5, 0.0, 1.5], "pressure_GPa": [0.52, 0.0, -0.45], "band_gap_eV": [7.754, 7.702, 7.649], "charge_+1": {"change_in_formation_energy_meV": [42, 0, -33], "the_same_at_the_conduction_band_meV": [93, 0, -87], "mean_distance_from_Al_to_its_4_nearest_O_Å": [1.748, 1.749, 1.75], "mean_distance_from_Cu_to_its_3_nearest_O_Å": [1.921, 1.92, 1.919]}, "charge_0": {"change_in_formation_energy_meV": [66, 0, -62], "mean_distance_from_Cu_to_its_3_nearest_O_Å": [2.028, 2.03, 2.032], "mean_distance_from_Al_to_its_4_nearest_O_Å": [1.738, 1.738, 1.739]}, "(+1/0)_above_the_valence_band_eV": [2.663, 2.639, 2.61]}, "biaxial_strain_on_(0 0 1)": {"strain_%": [-2.0, -1.0, 0.0, 1.0, 2.0], "stress_GPa": [-1.82, -0.88, 0.0, 0.78, 1.53], "volume_change_per_unit_strain": 1.85, "band_gap_eV": [7.834, 7.768, 7.702, 7.633, 7.55], "rise_of_the_valence_top_beyond_its_mean_slope_meV": [-1, -1, 0, 4, 21], "charge_+1": {"change_in_formation_energy_meV": [162, 79, 0, -71, -120], "the_same_at_the_conduction_band_meV": [294, 145, 0, -140, -272], "mean_distance_from_Al_to_its_4_nearest_O_Å": [1.746, 1.747, 1.749, 1.75, 1.751], "mean_distance_from_Cu_to_its_3_nearest_O_Å": [1.921, 1.921, 1.92, 1.92, 1.919]}, "charge_0": {"change_in_formation_energy_meV": [197, 96, 0, -91, -176], "mean_distance_from_Cu_to_its_3_nearest_O_Å": [2.024, 2.027, 2.03, 2.033, 2.035], "mean_distance_from_Al_to_its_4_nearest_O_Å": [1.736, 1.737, 1.738, 1.739, 1.74]}, "(+1/0)_above_the_valence_band_eV": [2.674, 2.656, 2.639, 2.619, 2.583]}, "uniaxial_stress_along_[1 0 0]_unless_another_is_named": {"strain_%": [-1.0, 0.0, 1.0], "stress_GPa": [-0.8, 0.0, 0.8], "volume_change_per_unit_strain": 0.89, "band_gap_eV": [7.733, 7.702, 7.657], "rise_of_the_valence_top_beyond_its_mean_slope_meV": [0, 0, 13], "charge_+1": {"direction": ["[1 0 0]", null, "[0 1 0]"], "change_in_formation_energy_meV": [15, 0, -59], "the_same_at_the_conduction_band_meV": [46, 0, -104], "mean_distance_from_Al_to_its_4_nearest_O_Å": [1.748, 1.749, 1.75], "mean_distance_from_Cu_to_its_3_nearest_O_Å": [1.923, 1.92, 1.922]}, "charge_0": {"direction": ["[1 1 0]", null, "[1 0 0]"], "change_in_formation_energy_meV": [30, 0, -57], "mean_distance_from_Cu_to_its_3_nearest_O_Å": [2.025, 2.03, 2.029], "mean_distance_from_Al_to_its_4_nearest_O_Å": [1.739, 1.738, 1.74]}, "(+1/0)_above_the_valence_band_eV": [2.654, 2.639, 2.64]}}, "run_times": ["HSE06 relaxation and search for lower states of the perfect supercell, in our DFT code (144 atoms): 24 s on one H200.", "HSE06 relaxation and search for lower states, in our DFT code, 2 runs (145 atoms): 29 to 39 s each on one H100.", "HSE06 relaxations and searches for lower states under strain of the perfect supercell, in our DFT code, 2 runs (144 atoms): 36 to 37 s each on one H100.", "HSE06 relaxations and searches for lower states under strain of the perfect supercell, in our DFT code, 3 runs (144 atoms): 38 to 68 s each on one H200.", "HSE06 relaxations and searches for lower states under strain, in our DFT code, 2 runs (145 atoms): 170 to 206 s each on one H100.", "DD-r²SCAN relaxation and search for lower states of the perfect supercell, in our DFT code (144 atoms): 47 s on one H200.", "DD-r²SCAN relaxation and search for lower states, in our DFT code, 2 runs (145 atoms): 43 to 47 s each on one H100.", "r²SCAN relaxation and search for lower states of the perfect supercell, in our DFT code (144 atoms): 97 s on 8 vCPUs (AMD EPYC).", "r²SCAN relaxation and search for lower states, in our DFT code, 2 runs (145 atoms): 195 to 375 s each on 8 vCPUs (AMD EPYC 9755, Intel Xeon)."]}